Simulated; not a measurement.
{"title": "W dissolved in ordered Ti₂CN", "series": ["Guests in ordered Ti₂CN, between the sites", "Guests in ordered Ti₂CN, on the Ti site", "W in conducting nitrides, between the sites", "W in conducting nitrides, on a metal's site"], "method": "Plane-wave PAW DFT in our DFT code, in a neutral periodic cell of the ideal crystal, of fixed size, at 0 K, with no zero-point energy or spin–orbit coupling. The learned potential PET-OMat-S 1.0 proposed starting structures, and gives none of the values. r²SCAN relaxed them with quicker settings: a 2×2×2 k-mesh, a smearing of 0.2 eV, coarser grids, larger cores for a host's late metals, and plane waves that fade out around 390 eV. r²SCAN's energies are single points at those structures, on a 6×6×6 mesh (interpolated from a coarser one) with that cutoff at 510 eV and a search for lower electronic and magnetic states, and are extrapolated from a smearing of 0.1 eV to none. PBEsol, RPBE and optB86b-vdW gave single points on the coarse mesh, with spin only where r²SCAN has moments and with those structures stretched to each one's own lattice, and take r²SCAN's correction for the mesh.", "definitions": "A solution energy is that of putting one guest atom in the crystal, and is positive where that costs energy. The guest comes from body-centred cubic W. A removed host atom joins its own pure element (hexagonal close-packed Ti; diamond; N₂ gas), so energies for different sites aren't for one equilibrium. A relaxation volume is by how much the defect would swell the crystal at a fixed shape (which the bulk modulus also assumes), from the cell's pressure. The strain energy is roughly what that swelling would take off the solution energy, and hasn't been taken off.", "known_errors": "These solution energies haven't been checked against measurements. In tests, a final mesh 1.6 times as dense moved 9 solution energies by 0.03 eV on average (0.9% of their size, and 0.06 eV at most). Cells of twice the size moved 15 solution energies by 0.05 eV on average (1.4% of their size, and 0.19 eV at most). VASP in our DFT code's place moved 9 solution energies by 0.01 eV on average (0.3% of their size, and 0.03 eV at most).", "host": {"name": "ordered Ti₂CN", "structure": "rock salt with C and N in the γ-LiFeO₂ order, as a model of the random alloy", "space_group": "I4_1/amd (141)", "r²SCAN lattice constants, Å": [4.272, 4.272, 8.582], "r²SCAN bulk modulus, GPa": 280, "supercell": "128 sites, at least 12.08 Å from their images", "formation energy, eV per atom": {"r²SCAN": -1.54, "PBEsol": -1.47, "RPBE": -1.24, "optB86b-vdW": -1.49}, "r²SCAN mean Bader charges, e": {"Ti": 1.83, "C": -1.9, "N": -1.76}}, "sites": {"on the Ti site": {"solution energy, eV": {"against pure Ti": {"r²SCAN": 2.64, "PBEsol": 2.31, "RPBE": 2.29, "optB86b-vdW": 2.38}}, "agreement": "r²SCAN, PBEsol, RPBE and optB86b-vdW put it from 2.29 to 2.64 eV, a spread of 13% of r²SCAN's value.", "in r²SCAN": {"guest's nearest atoms' distances, Å": {"C": [2.06, 2.14, 2.14], "N": [2.14, 2.14, 2.25]}, "guest's Bader charge, e": 1.83, "guest's Bader volume, Å³": 11.2, "guest's moment, μB": 0.0, "relaxation volume, Å³": 0.9, "those distances in the perfect crystal, Å": {"C": [2.12, 2.14, 2.14], "N": [2.14, 2.14, 2.17]}, "guest's distance from the site, Å": 0.08, "largest move of a host atom, Å": 0.03, "strain energy of the fixed cell, eV": 0.0, "atoms around the guest (x y z from it, Å)": "C 0.00 0.00 2.06; N -2.14 0.00 -0.10; N 2.14 0.00 -0.10; C 0.00 -2.14 -0.10; C 0.00 2.14 -0.10; N 0.00 0.00 -2.25; Ti 0.00 -2.15 2.03; Ti 0.00 2.15 2.03; Ti -2.15 0.00 2.07; Ti 2.15 0.00 2.07; Ti -2.14 -2.14 -0.13; Ti 2.14 -2.14 -0.13; Ti -2.14 2.14 -0.13; Ti 2.14 2.14 -0.13; Ti 0.00 -2.13 -2.23; Ti 0.00 2.13 -2.23; Ti -2.14 0.00 -2.29; Ti 2.14 0.00 -2.29"}}, "added, as an interstitial": {"solution energy, eV": {"r²SCAN": 10.73, "PBEsol": 10.33, "RPBE": 9.95, "optB86b-vdW": 10.24}, "agreement": "r²SCAN, PBEsol, RPBE and optB86b-vdW put it from 9.95 to 10.73 eV, a spread of 7% of r²SCAN's value.", "in r²SCAN": {"form": "The guest is on a site of Ti, 0.43 Å from its centre. Empty or shared site: Ti (3.5 Å from the guest). An atom of Ti (2.3 Å from the guest) lies off the sites, 1.85 Å from an atom of N. An atom of Ti (4.4 Å from the guest) lies off the sites, 1.84 Å from an atom of N.", "guest's nearest atoms' distances, Å": {"N": [1.96, 2.51], "C": [1.98, 2.13, 2.13], "Ti": [2.34]}, "guest's Bader charge, e": 1.53, "guest's Bader volume, Å³": 11.3, "guest's moment, μB": 0.0, "relaxation volume, Å³": 24.5, "atoms around the guest (x y z from it, Å)": "N 1.94 0.00 0.31; C -0.31 0.00 -1.95; C -0.30 2.08 0.31; C -0.30 -2.08 0.31; Ti -1.63 0.00 1.69; N -2.51 0.00 0.03; N 0.01 0.00 2.56; Ti 1.86 0.00 -1.90; Ti -0.30 -2.15 -1.85; Ti -0.30 2.15 -1.85; Ti 1.86 2.17 0.34; Ti 1.86 -2.17 0.34; Ti -2.50 0.00 -1.93; Ti 1.94 0.00 2.56; Ti -2.50 2.19 0.25; Ti -2.50 -2.19 0.25; Ti -0.22 2.20 2.50; Ti -0.22 -2.20 2.50; N 1.83 -2.14 -1.84; N 1.83 2.14 -1.84", "strain energy of the fixed cell, eV": 0.42}}}, "run_times": ["r²SCAN relaxation of the perfect supercell, in our DFT code (128 atoms): 63 s on 16 vCPUs (AMD EPYC).", "r²SCAN single points at the full cutoff, on the fine mesh with a search for lower electronic states, and on the coarse mesh, in our DFT code, 4 runs (128 to 129 atoms): 893 to 1,350 s each on 16 vCPUs (AMD EPYC).", "single points in PBEsol, RPBE, optB86b-vdW, in our DFT code, 3 runs (128 to 129 atoms): 143 to 1,008 s each on 8 vCPUs (AMD EPYC).", "relaxations of a reference crystal or molecule in each functional, in our DFT code, 10 runs (1 to 8 atoms): 5 to 119 s each on 8 vCPUs (AMD EPYC).", "a search for single sites' forms with the learned potential PET-OMat-S 1.0, which only proposes structures (128 atoms): 112 s on 4 vCPUs (AMD EPYC).", "r²SCAN relaxations of one site, in our DFT code (128 atoms): 234 s on 8 vCPUs (AMD EPYC).", "a search for forms and paths with the learned potential PET-OMat-S 1.0, which only proposes structures (129 atoms): 3,830 s on 8 vCPUs (AMD EPYC).", "a stretch of the search for the lowest path, which is many r²SCAN relaxations and elastic bands, in our DFT code, 7 runs (129 atoms): 1,480 to 3,446 s each on 16 vCPUs (AMD EPYC, Intel Xeon).", "r²SCAN single points at the full cutoff, on the fine mesh with a search for lower electronic states, and on the coarse mesh, in our DFT code, 5 runs (129 atoms): 462 to 1,573 s each on 32 vCPUs (AMD EPYC, Intel Xeon).", "single points in HSE06, in our DFT code (129 atoms): 3,492 s on 16 vCPUs (Intel Xeon)."]}